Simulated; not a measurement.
{"formula": "Ce2YRu2", "space_group": "C2/c", "property": "plasma frequency and Fermi velocity", "method": {"name": "r²SCAN", "program": "The DFT code and BoltzTraP2 26.3.1", "known_error": "In our tests on 28 metals, its plasma frequencies missed the measured ones by 13% in the median and were mostly too high, most of all in the magnets Fe and FeSn, at 1.7 and 2.6 times the measured."}, "notes": ["BoltzTraP2 interpolated the bands from 5826 irreducible k-points. The sums over the Fermi surface are at 300 K, without spin–orbit coupling. The plasma frequency is Drude's, unscreened. All electrons are taken to have one mean free path λ, which isn't calculated. Correlations that make electrons heavier are left out.", "Where Ce's 4f states lie at the Fermi level, their correlation can make the real velocity and plasma frequency far lower.", "The remaining notes are on the crystal's structure and ground state.", "r²SCAN leaves the 4f electron of trivalent Ce at the Fermi level, which can make an insulator a metal. A partly filled 4f shell has several states in r²SCAN, and a calculation can end in one that is up to 0.1 eV per atom above the lowest."], "structure": {"cell": {"a": 9.155, "b": 7.895, "c": 6.334, "beta": 98.96}, "sites": [["Ce", "8f", 0.1657, 0.0598, 0.4477], ["Y", "4e", 0, 0.6293, 0.25], ["Ru", "8f", 0.1492, 0.2686, 0.1915]], "relaxed_in": "r²SCAN", "starting_structure": "a guess, made by putting other elements into another crystal's structure, and relaxing or resizing it with learned potentials"}, "values": {"plasma_frequency_eV": 2.05, "rms_fermi_velocity_1e5_m_per_s": 1.84, "resistivity_times_mean_free_path_1e-16_ohm_m2": 23.5, "lowest_plasma_frequency_eV": 1.86, "highest_plasma_frequency_eV": 2.3, "resistivity_times_mean_free_path_along_best_axis_1e-16_ohm_m2": 19.0, "resistivity_times_mean_free_path_along_worst_axis_1e-16_ohm_m2": 27.8}, "ground_state": {"method": "r²SCAN", "program": "dft", "energy_above_hull_meV_per_atom": 12, "magnetic_order": "none"}, "notes_on_the_results": {"notes": ["The plasma frequency is 2.30 eV at 2° from the normal to the ab plane, 1.97 at 2° from a and 1.86 along b, with a root mean square of 2.05. On their own k-mesh, these sums have 1.08 states per eV and atom at the Fermi level.", "The resistivity times λ is 19.0 × 10⁻¹⁶ Ω m² at 4° from c, 25.7 at 4° from the normal to the bc plane and 27.8 along b, with a harmonic mean of 23.5."]}, "run_times": {"this_property": ["r²SCAN single point with band energies, 14 runs (10 atoms, 216 k-points): from 11 s (bands at 320 k-points) to 2.6 min (bands at 1,166 k-points) on 16 vCPUs, summing to 11 min.", "BoltzTraP2, band interpolation and Boltzmann transport, 4 runs (10 atoms, 11 bands): from 4 s (102 irreducible k-points) to 18 s (1,943 irreducible k-points) on 4 vCPUs (AMD EPYC), summing to 32 s.", "BoltzTraP2, band interpolation and Boltzmann transport (10 atoms, 11 bands, 5,826 irreducible k-points): 94 s on 32 vCPUs (AMD EPYC).", "Together these used 3.8 vCPU-hours."]}}